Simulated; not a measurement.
{"formula": "Ag3BiS3", "space_group": "R3c", "property": "band gap", "method": {"name": "HSE06, without phonons or spin–orbit coupling, but for the values that name the coupling", "program": "dft", "known_error": "In our tests on 56 compounds of Tl, Pb or Bi, HSE06 without spin–orbit coupling missed the measured gap by 0.5 eV on average, and was usually too wide."}, "notes": ["HSE06's band edges were sought on its k-mesh, at points where the ground state's bands lie at or near their edges, and where its own levels pointed to a narrower gap. So a place that symmetry doesn't fix is usually taken from those bands, and is only rough.", "The change that spin–orbit coupling makes to the gap is from HSE06 made self-consistent with it.", "In our tests on 16 gaps under 4 eV, HSE06 with the coupling was 0.2 eV narrower than measured on average, and it can be 1 eV narrower in an ionic crystal.", "Coordinates of k are in the reciprocal axes of the conventional cell."], "values": {"band_gap_eV": 1.61, "gap_type": "indirect", "valence_top_at": "Γ", "conduction_bottom_at": "zone-boundary point k = (0.5, 0.5, 0)", "least_direct_gap_eV": 2.19, "least_direct_gap_at": "near k = (0.27, 0.01, 0.06)", "band_gap_with_spin_orbit_eV": 1.28, "least_direct_gap_with_spin_orbit_eV": 1.7}, "structure": {"cell": {"a": 11.275, "c": 8.705}, "sites": [["Ag", "18b", 0.0344, 0.3006, 0], ["Bi", "6a", 0, 0, 0.3194], ["S", "18b", 0.2132, 0.4414, 0.3288]], "relaxed_in": "r²SCAN", "starting_structure": "a guess, made by putting other elements into another crystal's structure, and relaxing or resizing it with learned potentials"}, "ground_state": {"method": "r²SCAN", "program": "dft", "energy_above_hull_meV_per_atom": 16, "band_gap_eV": 1.12, "band_gap_with_spin_orbit_eV": 0.79, "magnetic_order": "none"}, "notes_on_the_results": {"notes": ["The remaining notes are on the crystal's structure and ground state.", "Another structure of this formula, one built by analogy with a form of Ag₃SbS₃, in space group P2_1/c, lies 11 meV per atom below the crystal."]}, "run_times": {"this_property": ["HSE06 single point with band energies, 2 runs (14 atoms): 51 s (3×3×3 k-mesh, bands at 3 k-points) and 79 s (54 k-points, bands at 4 k-points) on 16 vCPUs (AMD EPYC).", "HSE06+SOC single point with band energies (14 atoms, 3×3×3 k-mesh, bands at 3 k-points): 3.5 min on 32 vCPUs (AMD EPYC).", "Together these used 2.5 vCPU-hours."]}}